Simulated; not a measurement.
{"material": "Pbam Bi₂Al₄O₉(100) on Fd-3m Ge(110)", "family": "junctions of semiconductors and insulators", "design": {"substrate": "Ge", "film": "Bi2Al4O9", "fit": 1}, "method": "One abrupt interface between two stoichiometric slabs in vacuum, at 0 K, with the film strained to the substrate. Indices are on the axes of each space group's standard setting. Each crystal was relaxed beforehand in r²SCAN+rVV10 in VASP. The learned potential PET-MAD ranked its faces and endings, and with D3 chose the arrangement, and but for magnetic metals and some other magnets set the film's thinning and inner displacements and each slab's far face, which DFT holds as they are. r²SCAN+rVV10 in our DFT code (PAW, 480 eV, dipole correction) relaxed up to 6 Å on each side of the interface, and the same atoms of each slab alone, for up to three pairs of endings. The values are those of the pair with the highest work of separation less the cost of its two cuts, which is the potential's less what the bare slabs gain in DFT. Band edges are those of the unstrained bulk crystals in HSE06, plus any spin–orbit shift from r²SCAN in VASP, lined up by the atoms' potentials in each slab's middle, and followed to the interface along any field there.", "check_against_measurements": {"summary": "The valence offsets were compared with published measurements on 103 pairs, whatever face was measured, and the conduction offsets on 40, many of them derived from measured gaps. They were 0.91 and 0.93 eV off (root mean square). Half of the valence offsets were within 0.38 eV, but 19 missed by over 1 eV, and the worst by 3.9 eV. Sorted afterwards, those with a face that is said to be made neutral by a partly filled plane, or with a warning of a field, did no better than predicting no change, and those with a gap of over 6 eV were about 1.2 eV off. The work and the dipole are unchecked. About a fifth of the library was added after this comparison: most of its magnets, ordered alloys and semimetals, every crystal of over 24 atoms, and those with Pr, Nd or a noble gas.", "properties": {"valence offset": {"bar": "missed, with a mean error in a change of 0.92 eV, against a bar of 0.35 and 1.76 for predicting no change", "least_change_taken_as_resolved": "0.95 eV"}, "conduction offset": {"bar": "missed, with a mean error in a change of 0.70 eV, against a bar of 0.35 and 1.42 for predicting no change", "least_change_taken_as_resolved": "0.95 eV"}}}, "known_limit": "Our DFT code often warns that a k-mesh, which is shifted off Γ, lacks the crystal's symmetry. For 107 bulk crystals with that warning, the HSE06 gaps were within 0.1 eV of VASP's. Its effect on the slabs is untested.", "warnings": ["Only those faces of Bi₂Al₄O₉ that have small cells were tried, so it may have one of lower energy.", "Nothing tests how far the two crystals would react in time, or whether this interface could be grown. Other faces, endings or oxygen contents can give very different values."], "caution": "Some of these results are doubtful; see the notes after them.", "substrate": {"formula": "Ge", "space_group": "Fd-3m", "lattice_lengths_A": [5.658, 5.658, 5.658], "face": "(110)", "cells_in_the_ending": 1, "outer_planes_before_relaxing": "Ge₂, Ge₂ at 2.0 Å", "hse06_gap_eV": 0.67, "r2scan_rvv10_gap_without_spin_orbit_coupling_eV": 0.44, "spin_orbit_coupling_included": true, "bare_ionisation_energy_eV": 4.75, "bare_electron_affinity_eV": 4.08}, "film": {"formula": "Bi2Al4O9", "space_group": "Pbam", "lattice_lengths_A": [7.695, 8.102, 5.677], "face": "(100)", "cells_in_the_ending": 1, "outer_planes_before_relaxing": "Bi, AlO₄ at 1.5 Å, Al₂O at 2.6 Å", "on_the_relaxed_bare_face": "each element's outermost atom lies at a depth of 0.0 Å for Bi, 1.2 Å for O and 2.1 Å for Al", "note": "The lattice lengths are the unstrained crystal's, and the bare levels the strained film's.", "hse06_gap_eV": 3.86, "r2scan_rvv10_gap_without_spin_orbit_coupling_eV": 3.17, "spin_orbit_coupling_included": true, "bare_ionisation_energy_eV": 5.73, "bare_electron_affinity_eV": 1.87}, "fit": "1 cell of Bi₂Al₄O₉(100) on 2 of Ge(110), with [001] along [001], in 45.3 Å² and 123 atoms; the film is strained by −0.3% and −1.2% in the plane and +0.8% along its normal", "values": {"valence_offset_eV": -2.8, "conduction_offset_eV": 0.39, "work_of_separation_J_per_m2": 1.18, "shortest_distance_across_A": 1.83, "interface_dipole_eV": -1.82, "alignment": "straddling (type I), with the lower conduction edge in Ge and the higher valence edge in Ge"}, "standard_errors": {}, "definitions": {"valence_offset_eV": "The film's valence edge less the substrate's.", "conduction_offset_eV": "The film's conduction edge less the substrate's.", "work_of_separation_J_per_m2": "The energy to part the interface into two relaxed slabs, with the film still strained.", "shortest_distance_across_A": "The shortest distance between an atom of the substrate and one of the film.", "interface_dipole_eV": "How far joining raises the film's levels against the substrate's, from where a common vacuum level puts them."}, "search": ["the learned potential PET-MAD, with D3's dispersion, relaxed 32 placings, and has a work of separation of 1.18 J/m² for this one", "Ge ends, before relaxing and in one cell of its face, in Ge₂, Ge₂ at 2.0 Å", "Bi₂Al₄O₉ ends, before relaxing and in one cell of its face, in Bi, AlO₄ at 1.5 Å, Al₂O at 2.6 Å", "the far face of Ge, away from the interface, is capped with hydrogen, which the count of atoms includes"], "other_endings": [], "bonding": "shortest distance across 1.83 Å (O–Ge, the film's atom first); contacts within 1.17 times their covalent radii and 0.7 Å of both atoms' shortest: O–Ge 4.4 per nm² at 1.83–1.84 Å, Bi–Ge 4.4 per nm² at 2.85–2.88 Å", "structure": {"cell_A": [[0.0, 5.658, 0.0], [-8.002, 0.0, 0.0], [0.0, 0.0, 57.6]], "symbols": "Ge Ge Ge Ge Ge Ge Ge Ge Ge Ge Ge Ge Ge Ge Ge Ge Ge Ge Ge Ge Ge Ge H H Ge Ge Ge Ge Ge Ge Ge Ge Ge Ge Ge Ge Ge Ge Ge Ge Ge Ge Ge Ge Ge Ge H H Bi Al O O O O Al Al O O O O O Al Bi Bi Al O O O O Al Al O O O O O Al Bi Bi Al O O O O Al Al O O O O O Al Bi Bi Al O O O O Al Al O O O O O Al Bi Bi Al O O O O Al Al O O O O O Al Bi", "substrate_atoms": 48, "positions_from_the_learned_potential_A": [[-2.0, 4.23, 8.52], [-4.0, 2.85, 8.52], [-4.0, 1.42, 10.49], [-2.0, 0.0, 10.49], [-2.0, 4.25, 12.49], [-4.0, 2.83, 12.49], [-4.0, 1.41, 14.5], [-2.0, 5.66, 14.5], [-2.0, 4.24, 16.5], [-4.0, 2.83, 16.5], [-4.0, 1.41, 18.5], [-2.0, 0.0, 18.5], [-2.0, 4.24, 20.5], [-4.0, 2.83, 20.5], [-4.0, 1.41, 22.5], [-2.0, 5.66, 22.5], [-2.03, 4.3, 24.59], [-3.98, 2.79, 24.52], [-4.13, 1.61, 26.68], [-2.06, 0.06, 26.7], [-1.46, 4.55, 28.85], [-3.75, 4.15, 29.88], [-2.0, 5.14, 7.28], [-3.99, 1.94, 7.28], [-6.0, 4.23, 8.52], [-8.0, 2.85, 8.52], [-8.0, 1.42, 10.49], [-6.0, 0.0, 10.49], [-6.0, 4.25, 12.49], [-8.0, 2.83, 12.49], [0.0, 1.41, 14.5], [-6.0, 5.66, 14.5], [-6.0, 4.24, 16.5], [0.0, 2.83, 16.5], [0.0, 1.41, 18.5], [-6.0, 0.0, 18.5], [-6.0, 4.24, 20.5], [0.0, 2.83, 20.5], [0.0, 1.41, 22.5], [-6.0, 5.66, 22.5], [-5.97, 4.21, 24.43], [-0.01, 2.84, 24.49], [-7.98, 1.35, 26.44], [-5.89, 5.56, 26.45], [-5.45, 3.59, 28.03], [-7.8, 2.67, 28.49], [-6.0, 5.14, 7.28], [-7.99, 1.94, 7.28], [-3.88, 0.09, 50.32], [-2.68, 2.92, 48.22], [-5.53, 0.09, 49.1], [-5.59, 2.92, 48.89], [-3.16, 1.46, 49.0], [-3.15, 4.38, 49.0], [-5.19, 4.32, 47.94], [-5.19, 1.52, 47.94], [-1.12, 2.91, 47.57], [-6.6, 4.31, 46.77], [-6.59, 1.53, 46.77], [-3.98, 2.92, 46.89], [-4.43, 0.09, 46.87], [-7.68, 2.92, 46.64], [-2.22, 0.1, 46.54], [-6.22, 0.09, 45.25], [-3.62, 2.92, 45.12], [-0.36, 0.09, 45.05], [-0.2, 2.92, 44.97], [-2.59, 4.35, 44.94], [-2.59, 1.49, 44.94], [-0.91, 1.56, 43.95], [-0.92, 4.28, 43.95], [-4.92, 2.92, 43.95], [-7.26, 1.49, 42.96], [-7.27, 4.34, 42.96], [-1.62, 2.92, 42.89], [-1.48, 0.1, 42.85], [-6.21, 2.92, 42.79], [-3.62, 0.08, 42.65], [-7.62, 0.08, 41.37], [-2.21, 2.92, 41.24], [-5.48, 0.1, 41.17], [-5.63, 2.93, 41.13], [-3.26, 1.49, 41.06], [-3.27, 4.34, 41.06], [-4.92, 4.28, 40.07], [-4.91, 1.56, 40.08], [-0.92, 2.93, 40.07], [-6.57, 4.35, 39.08], [-6.56, 1.51, 39.08], [-4.21, 2.92, 39.01], [-4.36, 0.09, 38.98], [-7.62, 2.93, 38.91], [-2.21, 0.1, 38.77], [-6.21, 0.11, 37.49], [-3.62, 2.93, 37.36], [-0.35, 0.08, 37.29], [-0.21, 2.92, 37.25], [-2.57, 4.35, 37.18], [-2.56, 1.51, 37.18], [-0.91, 1.56, 36.19], [-0.92, 4.28, 36.2], [-4.92, 2.92, 36.19], [-7.25, 1.5, 35.2], [-7.26, 4.35, 35.19], [-1.63, 2.91, 35.16], [-1.47, 0.09, 35.08], [-6.21, 2.93, 35.05], [-3.62, 0.13, 34.88], [-7.63, 0.1, 33.61], [-2.2, 2.9, 33.51], [-5.4, 0.13, 33.32], [-5.81, 2.96, 33.29], [-3.26, 1.5, 33.24], [-3.32, 4.26, 33.41], [-4.85, 4.31, 32.36], [-4.67, 1.37, 32.05], [-0.78, 2.86, 32.52], [-6.6, 4.4, 31.37], [-6.43, 1.47, 31.34], [-4.14, 2.96, 31.21], [-4.18, 5.53, 31.02], [-7.17, 2.91, 32.01], [-7.01, 0.19, 29.7]], "relaxed_positions_A": [[-2.0, 4.23, 8.52], [-4.0, 2.85, 8.52], [-4.0, 1.42, 10.49], [-2.0, 0.0, 10.49], [-2.0, 4.25, 12.49], [-4.0, 2.83, 12.49], [-4.0, 1.41, 14.5], [-2.0, 5.66, 14.5], [-2.0, 4.24, 16.5], [-4.0, 2.83, 16.5], [-4.0, 1.41, 18.5], [-2.0, 0.0, 18.5], [-2.0, 4.24, 20.5], [-4.0, 2.83, 20.5], [-4.0, 1.41, 22.5], [-2.0, 5.66, 22.5], [-2.04, 4.3, 24.6], [-3.98, 2.8, 24.51], [-4.14, 1.62, 26.67], [-2.06, 0.08, 26.7], [-1.47, 4.49, 28.84], [-3.78, 4.11, 29.84], [-2.0, 5.14, 7.28], [-3.99, 1.94, 7.28], [-6.0, 4.23, 8.52], [-8.0, 2.85, 8.52], [-8.0, 1.42, 10.49], [-6.0, 0.0, 10.49], [-6.0, 4.25, 12.49], [-8.0, 2.83, 12.49], [0.0, 1.41, 14.5], [-6.0, 5.66, 14.5], [-6.0, 4.24, 16.5], [0.0, 2.83, 16.5], [0.0, 1.41, 18.5], [-6.0, 0.0, 18.5], [-6.0, 4.24, 20.5], [0.0, 2.83, 20.5], [0.0, 1.41, 22.5], [-6.0, 5.66, 22.5], [-5.97, 4.21, 24.43], [-0.01, 2.84, 24.5], [-7.97, 1.35, 26.46], [-5.89, 5.57, 26.44], [-5.46, 3.6, 28.0], [-7.79, 2.64, 28.54], [-6.0, 5.14, 7.28], [-7.99, 1.94, 7.28], [-3.88, 0.04, 50.3], [-2.68, 2.87, 48.2], [-5.53, 0.04, 49.08], [-5.59, 2.87, 48.87], [-3.16, 1.41, 48.98], [-3.15, 4.33, 48.98], [-5.19, 4.27, 47.91], [-5.19, 1.47, 47.92], [-1.12, 2.86, 47.55], [-6.6, 4.26, 46.75], [-6.59, 1.48, 46.75], [-3.98, 2.87, 46.87], [-4.43, 0.04, 46.85], [-7.68, 2.87, 46.61], [-2.22, 0.05, 46.51], [-6.22, 0.04, 45.22], [-3.62, 2.87, 45.09], [-0.37, 0.04, 45.02], [-0.2, 2.87, 44.94], [-2.59, 4.3, 44.91], [-2.59, 1.44, 44.91], [-0.91, 1.51, 43.93], [-0.92, 4.23, 43.93], [-4.92, 2.87, 43.93], [-7.26, 1.44, 42.94], [-7.27, 4.29, 42.94], [-1.62, 2.88, 42.87], [-1.48, 0.05, 42.83], [-6.21, 2.87, 42.76], [-3.62, 0.03, 42.63], [-7.62, 0.03, 41.35], [-2.21, 2.87, 41.21], [-5.48, 0.05, 41.15], [-5.63, 2.88, 41.11], [-3.26, 1.45, 41.04], [-3.27, 4.29, 41.04], [-4.92, 4.23, 40.05], [-4.91, 1.51, 40.05], [-0.92, 2.88, 40.05], [-6.57, 4.3, 39.06], [-6.56, 1.46, 39.06], [-4.21, 2.87, 38.99], [-4.36, 0.04, 38.95], [-7.62, 2.88, 38.89], [-2.21, 0.06, 38.75], [-6.21, 0.06, 37.47], [-3.62, 2.88, 37.33], [-0.35, 0.04, 37.27], [-0.21, 2.87, 37.23], [-2.57, 4.3, 37.15], [-2.56, 1.46, 37.16], [-0.91, 1.51, 36.17], [-0.92, 4.23, 36.17], [-4.92, 2.87, 36.17], [-7.24, 1.45, 35.19], [-7.26, 4.3, 35.18], [-1.64, 2.86, 35.15], [-1.47, 0.05, 35.05], [-6.22, 2.88, 35.03], [-3.62, 0.08, 34.84], [-7.62, 0.05, 33.57], [-2.2, 2.85, 33.49], [-5.4, 0.07, 33.31], [-5.81, 2.9, 33.27], [-3.27, 1.46, 33.22], [-3.32, 4.21, 33.38], [-4.87, 4.26, 32.33], [-4.68, 1.33, 32.02], [-0.77, 2.79, 32.52], [-6.61, 4.36, 31.39], [-6.44, 1.4, 31.35], [-4.16, 2.92, 31.18], [-4.18, 5.47, 31.02], [-7.18, 2.85, 31.97], [-7.05, 0.13, 29.66]], "largest_force_eV_per_A": 0.056}, "notes_on_the_results": {"warnings": ["Alone, the slab of Ge has states deep in its gap, as a face that isn't fully reconstructed does. Its bare levels, the dipole and the work may therefore be far from a real surface's, and so may the line-up where the crystals hardly bond.", "The joined cell has rearranged, moving an atom of Ge in Ge by 1.9 Å, and another search could end elsewhere."]}, "run_times": ["structure search with the learned potential PET-MAD and D3 (123 atoms): 309 s on 16 vCPUs (Intel Xeon).", "r²SCAN+rVV10 potentials and edges of a bulk crystal in our DFT code, 2 runs (2 to 30 atoms): 3 to 7 s each on 16 vCPUs (AMD EPYC).", "HSE06 band edges of a bulk crystal in our DFT code (2 atoms): 4 s on 16 vCPUs (AMD EPYC).", "HSE06 band edges of a bulk crystal in our DFT code (30 atoms): 16 s on 60 vCPUs (AMD EPYC).", "r²SCAN+rVV10 relaxation of a slab in our DFT code, 3 runs (48 to 123 atoms): 42 to 411 s each on 16 vCPUs (AMD EPYC, Intel Xeon).", "r²SCAN+rVV10 single point of a slab in our DFT code, 3 runs (48 to 123 atoms): 38 to 153 s each on 16 vCPUs (AMD EPYC, Intel Xeon)."]}